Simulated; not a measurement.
{"formula": "ZrMnIn5", "space_group": "P4/mmm", "property": "plasma frequency and Fermi velocity", "method": {"name": "r²SCAN", "program": "The DFT code and BoltzTraP2 26.3.1", "known_error": "In our tests on 28 metals, its plasma frequencies missed the measured ones by 13% in the median and were mostly too high, most of all in the magnets Fe and FeSn, at 1.7 and 2.6 times the measured."}, "notes": ["BoltzTraP2 interpolated the bands from 1183 irreducible k-points. The sums over the Fermi surface are at 300 K, without spin–orbit coupling. The plasma frequency is Drude's, unscreened. All electrons are taken to have one mean free path λ, which isn't calculated. Correlations that make electrons heavier are left out.", "These are the figures of the magnetic order that is given, and can change much with that order.", "The remaining notes are on the crystal's structure and ground state.", "r²SCAN can give a metal moments that are too large, or that the real one lacks, and can choose the wrong order."], "structure": {"cell": {"a": 4.526, "c": 7.574}, "sites": [["Zr", "1a", 0, 0, 0], ["Mn", "1b", 0, 0, 0.5], ["In", "1c", 0.5, 0.5, 0], ["In", "4i", 0, 0.5, 0.2947]], "relaxed_in": "r²SCAN", "starting_structure": "a guess, made by putting other elements into a known structure and scaling its cell"}, "values": {"plasma_frequency_eV": 2.97, "rms_fermi_velocity_1e5_m_per_s": 5.16, "resistivity_times_mean_free_path_1e-16_ohm_m2": 32.6, "lowest_plasma_frequency_eV": 2.93, "highest_plasma_frequency_eV": 2.98, "resistivity_times_mean_free_path_along_best_axis_1e-16_ohm_m2": 32.3, "resistivity_times_mean_free_path_along_worst_axis_1e-16_ohm_m2": 32.7}, "ground_state": {"method": "r²SCAN", "program": "dft", "energy_above_hull_meV_per_atom": 46, "magnetic_order": "antiferromagnetic"}, "notes_on_the_results": {"notes": ["The plasma frequency is 2.98 eV in the ab plane and 2.93 along c, with a root mean square of 2.97. On their own k-mesh, these sums have 0.28 states per eV and atom at the Fermi level.", "The resistivity times λ is 32.7 × 10⁻¹⁶ Ω m² in the ab plane and 32.3 along c, with a harmonic mean of 32.6."]}, "run_times": {"this_property": ["r²SCAN single point with band energies, 10 runs (14 atoms, 288 k-points, spin-polarised): from 19 s (bands at 30 k-points) to 80 s (bands at 591 k-points) on 16 vCPUs (AMD EPYC), summing to 8.6 min.", "BoltzTraP2, band interpolation and Boltzmann transport, 5 runs (14 atoms): from 4 s (12 bands, 30 irreducible k-points) to 17 s (14 bands, 1,183 irreducible k-points) on 4 vCPUs (Intel Xeon), summing to 41 s.", "Together these used 2.3 vCPU-hours."]}}